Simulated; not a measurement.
{"reaction": "MoF6 + TiCl4 → MoClF5 + TiCl3F", "what": "Exchange of ligands in the gas: F on Mo changes places with Cl on the Ti of TiCl4.", "about": "One reaction of two uncharged molecules in the gas. The first is a precursor for atomic layer or chemical vapour deposition, a fragment of one or the product of its earlier exchanges, and the other a co-reactant, etchant, by-product or radical that it may meet. Such reactions run where doses overlap, and are only analogues of those on a surface. The reaction was listed by rule, so the same pair may react faster in another way, and its molecules may never have been made. Each is taken as a monomer, though some, such as BH3 and many of Al's, dimerise. Formulas show which atoms are joined, and no multiple bonds.", "method": {"program": "PySCF 2.15.1, in Gaussian basis sets with density fitting. Elements beyond Kr have scalar-relativistic core potentials, and lighter ones no relativity.", "search": "The learned potential OrbMol-v2 searched each molecule's shapes, conformers and spins. It sought the path from random guesses with the bonds half made, and by drawing the free molecules together, and followed each saddle down on both sides. Isomers of one complex are taken to interconvert freely.", "structures": "The lowest few forms of each molecule and the lowest path's saddles were relaxed in ωB97X-D3(BJ), in def2-TZVP with def2-SVP on C and H. So were that path's intermediates, and the reactants' complex and the deepest one where the potential binds them by over 34 kJ/mol, in one whole spin. That functional also gave the harmonic vibrations (by finite differences), the dipoles, the Mayer bond orders and the Hirshfeld charges, whose free atoms are spherical, spin-restricted Hartree–Fock ones. A structure that is marked as repeated is ωB97X-V's instead, as are its vibrations.", "energies": "Single points on those structures in def2-TZVPD, with no counterpoise correction. ωB97M-V is the main method, and each molecule has the spin that is lowest in it. Open shells are unrestricted, and so is a singlet saddle, pair's complex or molecule with a partly filled d shell, where ωB97X-D3(BJ) finds that lower. Those states were tested for stability only in that functional, from which the others start. The d⁰ molecules of Cr, Ru and Os were tested too, unless a doubt says otherwise, but are taken as open shells only where all four functionals prefer that by 8 kJ/mol or more, since exact exchange favours it. Other singlet molecules are restricted and untested. r²SCAN has no exact exchange, and usually puts barriers too low. Spin–orbit coupling is left out, but for the levels of free O, OH and halogen atoms, which are from separate first-order PBE0 runs in our DFT code.", "CCSD(T)": "On restricted Hartree–Fock orbitals with a frozen core, in def2-TZVPP, plus MP2's change on going to def2-QZVPP. It isn't extrapolated to a complete basis. Transition metals' outer s and p shells, and the d shells of Ga to Br and In to I, are correlated in these valence bases with no counterpoise correction, which overbinds their saddles and complexes (by up to 26 kJ/mol, or 39%, in a few tests in MP2).", "thermal_terms": "Ideal gases at 1 bar, of rigid rotors with unscaled harmonic vibrations, each in one conformer. The entropy of modes under about 100 cm⁻¹ is damped by Grimme's formula. All the methods share these terms.", "rates": "Transition-state theory from the free reactants over each saddle, with Eckart's tunnelling. That is in series with their meeting, as hard spheres 5 Å across, and with the products' parting, by detailed balance with such a meeting (or for a single product, with its falling apart at kT/h). They're forward rates, in the limit of high pressure, with any complex in a steady state. An error of 10 kJ/mol changes one eightfold at 300 °C. The shared entropies' error can be tenfold too, and isn't in the spread."}, "known_errors": ["Against measurements on small molecules, ωB97M-V missed three of our five marks. Its reaction enthalpies are off by 7 kJ/mol on average (8%) in 27 cases with no transition metal, which passed, and by 20 (24%) in 14 with one, which missed. Its 16 rates of abstraction are off threefold on average, which passed. Its 12 other rates are off twentyfold, and their changes between like cases by 106%, which missed. The worst are its only two of transition metals: Ti(NMe2)4 with NH3 is ten million times too slow, for no known reason, and Fe(CO)4 with H2, which changes spin, 20,000 times too fast. Its 20 activation energies are off by 7 kJ/mol (42%), which missed. In that order CCSD(T), which lacks that Ti case, is off by 6%, 16%, elevenfold, eightfold and 21%. Four more cases have no calculated rate. Nearly all the rates are of silanes and germanes, and none is of Mo, W, Ru, Rh or Ir, nor of an exchange between centres, a silylation, an addition to an oxo or a transfer of O.", "In 47 random cases with a rate, most of them small, a separate search from other random starts gave one over ten times higher in 1 (2%), by 300,000 times, and over ten times lower in 2.", "DFT refines only the potential's lowest saddle for a stage, unless that fails. "], "molecules": {"MoF6": {"spin": "singlet", "reacting_bonds": ["Mo–F 1.82 Å, order 0.97"], "charges_e": ["Mo +1.15"], "dipole_D": 0.0, "symmetry_number": 24}, "TiCl4": {"spin": "singlet", "reacting_bonds": ["Ti–Cl 2.16 Å, order 1.20"], "dipole_D": 0.0, "symmetry_number": 12}, "MoClF5": {"spin": "singlet", "reacting_bonds": ["Mo–Cl 2.24 Å, order 1.19"], "charges_e": ["Mo +1.06"], "dipole_D": 0.99, "symmetry_number": 4}, "TiCl3F": {"spin": "singlet", "reacting_bonds": ["Ti–F 1.73 Å, order 1.03"], "dipole_D": 0.19, "symmetry_number": 3}}, "reaction_enthalpy_at_298_K_kJ_mol": {"ωB97M-V": 7.0, "PW6B95-D3(BJ)": 2.6, "PBE0-D3(BJ)": 3.2, "r²SCAN-D4": 3.1, "CCSD(T)": 9.8, "range": "7.2 kJ/mol, of values near zero", "signs": "agree"}, "of_which_zero_point_kJ_mol": -0.5, "reaction_entropy_at_298_K_J_mol_K": 26.3, "ωB97M-V_reaction_free_energy_at_1_bar_kJ_mol": {"100 °C": -2.9, "200 °C": -5.6, "300 °C": -8.4, "400 °C": -11.1}, "paths": [{"whole_spin": "singlet", "tries": 192, "path": "The lowest found. A lower one may exist.", "stages": [{"repeated": "So it was repeated in ωB97X-V, which gave any structure and vibrations here.", "saddle_between": "the reactants' complex and an intermediate with both the old and the new bonds, by descents in DFT", "imaginary_mode_cm-1": "63i", "enthalpy_over_the_free_reactants_at_298_K_kJ_mol": {"ωB97M-V": 38.9, "PW6B95-D3(BJ)": 33.9, "PBE0-D3(BJ)": 44.4, "r²SCAN-D4": 36.3, "range": "10.5 kJ/mol, 27% of their mean size", "signs": "agree"}, "of_which_zero_point_kJ_mol": 4.4, "entropy_at_298_K_J_mol_K": -161.4, "parting": ["Mo–F 1.95 Å, order 0.59", "Ti–Cl 2.29 Å, order 0.82"], "forming": ["Mo–Cl 2.85 Å, order 0.47", "Ti–F 2.22 Å, order 0.19"], "charge_on_the_first_reactants_atoms_e": 0.03, "structure_Å": "Mo 0.00 0.00 0.00; F -1.76 0.01 -0.43; F 0.68 -1.57 0.59; F 0.00 -1.10 -1.61; F 0.02 1.76 0.43; F -0.58 -0.07 1.72; F 1.72 0.35 -0.46; Ti -0.13 -0.38 -3.70; Cl 1.74 -1.43 -3.95; Cl -1.89 -1.64 -3.80; Cl -0.27 0.69 -5.58; Cl -0.18 1.51 -2.41"}, {"saddle_between": "an intermediate with both the old and the new bonds and the products' complex, by descents in DFT", "imaginary_mode_cm-1": "24i", "enthalpy_over_the_free_reactants_at_298_K_kJ_mol": {"ωB97M-V": 41.8, "PW6B95-D3(BJ)": 35.8, "PBE0-D3(BJ)": 48.0, "r²SCAN-D4": 41.1, "range": "12.2 kJ/mol, 29% of their mean size", "signs": "agree"}, "of_which_zero_point_kJ_mol": 5.3, "entropy_at_298_K_J_mol_K": -165.7, "parting": ["Mo–F 2.09 Å, order 0.41", "Ti–Cl 2.45 Å, order 0.56"], "forming": ["Mo–Cl 2.51 Å, order 0.75", "Ti–F 1.97 Å, order 0.40"], "charge_on_the_first_reactants_atoms_e": -0.01, "structure_Å": "Mo 0.00 0.00 0.00; F -1.74 0.11 -1.14; F 0.85 -1.07 1.20; F 0.53 -0.47 -1.69; F -0.37 1.77 -0.16; F -1.25 0.09 1.32; F 1.67 0.73 0.08; Ti -2.24 -1.43 -2.26; Cl -1.65 -3.26 -3.26; Cl -1.02 -2.27 -0.31; Cl -4.29 -1.73 -1.72; Cl -2.24 -0.11 -3.98"}], "lowest_complexes_found": [{"what": "an intermediate with both the old and the new bonds", "enthalpy_over_the_free_reactants_at_298_K_kJ_mol": {"ωB97M-V": 38.3, "PW6B95-D3(BJ)": 33.2, "PBE0-D3(BJ)": 43.4, "r²SCAN-D4": 36.2, "range": "10.2 kJ/mol, 27% of their mean size", "signs": "agree"}, "entropy_at_298_K_J_mol_K": -146.5, "parting": ["Mo–F 2.05 Å, order 0.45", "Ti–Cl 2.37 Å, order 0.64"], "forming": ["Mo–Cl 2.58 Å, order 0.67", "Ti–F 2.02 Å, order 0.33"], "charge_on_the_first_reactants_atoms_e": -0.02}]}], "rates": {"°C": [100, 200, 300, 400], "log10_rate_constant_cm3_per_molecule_and_s": {"ωB97M-V": [-21.1, -19.7, -18.8, -18.2], "PW6B95-D3(BJ)": [-20.3, -19.1, -18.3, -17.7], "PBE0-D3(BJ)": [-21.9, -20.4, -19.4, -18.6], "r²SCAN-D4": [-20.9, -19.6, -18.7, -18.1], "range": [1.6, 1.3, 1.1, 0.9]}, "ωB97M-V_log10_chance_per_collision": [-11.4, -10.1, -9.3, -8.6], "ωB97M-V_limited_at_300_°C_by": "a saddle", "ωB97M-V_tunnelling_factor_at_the_highest_saddle": [1.0, 1.0, 1.0, 1.0]}, "run_times": ["search over shapes, conformers and spins, with the learned potential OrbMol-v2, 4 runs (5 to 7 atoms): 16 to 26 s each on 4 vCPUs (AMD EPYC, Intel Xeon).", "ωB97X-D3(BJ) relaxations and vibrations, and single points in four functionals, in PySCF, 4 runs (5 to 7 atoms): 141 to 398 s each on 8 vCPUs (AMD EPYC, Intel Xeon).", "search for a reaction's path, with the learned potential OrbMol-v2, 2 runs (12 atoms): 166 to 499 s each on 16 vCPUs (AMD EPYC, Intel Xeon).", "ωB97X-D3(BJ) saddle search and vibrations, and single points in four functionals, in PySCF, 2 runs (12 atoms): 6,914 to 12,054 s each on 16 vCPUs (AMD EPYC).", "ωB97X-V saddle search and vibrations, and single points in four functionals, in PySCF (12 atoms): 9,336 s on 32 vCPUs (AMD EPYC).", "ωB97X-D3(BJ) relaxation of a complex, its vibrations, and single points in four functionals, in PySCF (12 atoms): 2,162 s on 16 vCPUs (AMD EPYC).", "CCSD(T) in a triple-zeta basis, and MP2 in that and a quadruple-zeta one, in PySCF, 2 runs (7 atoms): 585 to 685 s each on 16 vCPUs (AMD EPYC).", "CCSD(T) in a triple-zeta basis, and MP2 in that and a quadruple-zeta one, in PySCF, 2 runs (5 atoms): 345 to 423 s each on 8 vCPUs (AMD EPYC)."]}